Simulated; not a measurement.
{"formula": "Ra2InO3F", "space_group": "P4/nmm", "property": "band gap", "method": {"name": "HSE06, without phonons or spin–orbit coupling, but for the values that name the coupling", "program": "dft", "known_error": "In our tests on 31 oxides and halides of Zn, Cd, Ga, In, Ge, Sn or Sb, HSE06's gap was nearly always narrower than the measured one, by 0.55 eV on average."}, "notes": ["The change that spin–orbit coupling makes to the gap is from HSE06 made self-consistent with it.", "The remaining notes are on the crystal's structure and ground state.", "Nearly all the compounds of Ra from which the hull is built are copies of like elements' compounds, so a missing competing phase is likelier than usual."], "values": {"band_gap_eV": 3.18, "gap_type": "indirect", "valence_top_at": "M", "conduction_bottom_at": "Γ", "least_direct_gap_eV": 3.77, "least_direct_gap_at": "Γ", "band_gap_with_spin_orbit_eV": 3.19, "least_direct_gap_with_spin_orbit_eV": 3.58}, "structure": {"origin_choice": 2, "cell": {"a": 4.224, "c": 14.413}, "sites": [["Ra", "2c", 0.25, 0.25, 0.1024], ["Ra", "2c", 0.25, 0.25, 0.3804], ["In", "2c", 0.25, 0.25, 0.7674], ["O", "2c", 0.25, 0.25, 0.9141], ["O", "4f", 0.75, 0.25, 0.2571], ["F", "2c", 0.25, 0.25, 0.5782]], "relaxed_in": "r²SCAN", "starting_structure": "a guess, made by putting other elements into another crystal's structure, with its cell estimated from like compounds, by learned potentials and a fit to DFT's volumes"}, "ground_state": {"method": "r²SCAN", "program": "dft", "energy_above_hull_meV_per_atom": 0, "band_gap_eV": 2.44, "band_gap_with_spin_orbit_eV": 2.44, "magnetic_order": "none"}, "run_times": {"this_property": ["HSE06 single point with band energies (14 atoms, 36 k-points, bands at 3 k-points): 20 s on 32 vCPUs (Intel Xeon).", "HSE06 single point with band energies (14 atoms, 16 k-points, bands at 1 k-point): 18 s on 16 vCPUs (Intel Xeon).", "HSE06+SOC single point with band energies (14 atoms, 16 k-points, bands at 1 k-point): 8.2 min on 32 vCPUs (Intel Xeon).", "Together these used 4.6 vCPU-hours."]}}